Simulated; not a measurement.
{"formula": "Ta4SiSb2", "space_group": "I4/mcm", "property": "orbital make-up of the electronic states", "method": {"name": "r²SCAN, with Löwdin's projections of the states", "program": "our DFT code", "known_error": "In our tests on 61 crystals, our DFT code and VASP agreed within 0.05 eV on a centre and 1 point on a share nine times in ten, but another choice of orbitals often changes a share by 10 to 60% of itself, and typically moves a centre by 0.1 eV, or by 0.3 for an early metal's d and 0.7 for a metal's p."}, "notes": ["Our DFT code projects the states on free atoms' orbitals, made orthogonal by Löwdin's method, and our own script averages over energy, so counts and shares are approximate.", "A shell's centre is the mean energy of the middle 80% of its filled states, over all its element's atoms, and its marks are the means around their 10% and 90% points. Its count includes its share of the bonds, so a formally empty shell has one too.", "Energies are from the Fermi level, and states are counted down to −17 eV. A shell may have gaps between its marks, so its centre is a mean and needn't be a level. Weight in a distant band can pull a mark far out, and the centre too.", "Densities of states are of both spins, and are converged to about 5%, except beside narrow peaks and in dips. Those at the Fermi level are averaged over about 0.1 eV, so beside a steep edge they take in its tail.", "The rest of the states lies in shells that aren't named, such as most elements' outer s, or in no orbital, as between the atoms. Most metals' empty p shells aren't projected on, so their neighbours' counts and shares take in part of that weight.", "These states are calculated without spin–orbit coupling, which would split Sb 5p and Ta 5d."], "structure": {"cell": {"a": 10.41, "c": 4.884}, "sites": [["Ta", "16k", 0.0849, 0.2049, 0], ["Si", "4a", 0, 0, 0.25], ["Sb", "8h", 0.1404, 0.6404, 0]], "relaxed_in": "r²SCAN", "starting_structure": "a guess, made by putting other elements into another crystal's structure, and relaxing or resizing it with learned potentials"}, "values": {"filled_shells": {"Ta 5d": {"electrons_per_atom": 4.2, "centre_eV": -2.87, "lower_mark_eV": -6.8, "upper_mark_eV": -0.8}, "Si 3p": {"electrons_per_atom": 2.8, "centre_eV": -5.16, "lower_mark_eV": null, "upper_mark_eV": -2.9}, "Sb 5s": {"electrons_per_atom": 1.5, "centre_eV": -10.49, "lower_mark_eV": -11.6, "upper_mark_eV": -5.9}, "Sb 5p": {"electrons_per_atom": 3.5, "centre_eV": -4.02, "lower_mark_eV": -6.4, "upper_mark_eV": -1.6}}, "states_at_the_fermi_level_per_eV_per_atom": 0.59, "mean_states_per_eV_per_atom_in_ranges_from_the_fermi_level": {"−1.5 to 0 eV": 0.42, "−0.3 to 0 eV": 0.45, "0 to 0.3 eV": 0.59, "0 to 1.5 eV": 0.61}, "shares_at_the_fermi_level_percent": {"Ta 5d": 77, "Sb 5p": 8, "Si 3p": 3, "Sb 5s": 1, "the rest": 11}, "states_at_the_fermi_level_per_eV_per_atom_of_its_element": {"Ta 5d": 0.79, "Si 3p": 0.14, "Sb 5s": 0.031, "Sb 5p": 0.16}}, "ground_state": {"method": "r²SCAN", "program": "our DFT code", "energy_above_hull_meV_per_atom": 31, "magnetic_order": "none"}, "notes_on_the_results": {"notes": ["Part of Si 3p lies far down, among the s bands, which pull its lower mark down to −9.0 eV, so that isn't given as a value.", "Within 1.5 eV of the Fermi level the density of states, per eV and atom and averaged over about 0.1 eV, is highest (1.03) at the upper end of that range. Within 1.5 eV of the Fermi level it is lowest (0.23) at −0.45 eV."]}, "run_times": {"this_property": ["Our DFT code, r²SCAN single point with density of states (14 atoms, 8×8×8 k-mesh, 15×15×15 k-mesh for the density of states): 48 s on 16 vCPUs (AMD EPYC)."]}}